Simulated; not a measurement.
{"formula": "Zn3Ga2(SeO3)6", "space_group": "P2_1/c", "property": "Bader charges", "method": {"name": "r²SCAN, with Bader's analysis of the density", "program": "our DFT code", "known_error": "In our tests on over 100 crystals, our DFT code's and VASP's mean charges of an element differed by 0.01 e in the median, and by about 0.3 e at most, in perchlorates, where our DFT code's match a calculation with all the electrons."}, "notes": ["A Bader charge is not an oxidation state: in a salt it's usually smaller, and in an alloy it also counts how the atoms share the space.", "Our own script averages the atoms' charges, and gives any maximum of the density on a bond between two like atoms of a non-metal or metalloid to those atoms.", "The remaining notes are on the crystal's structure and ground state.", "The gap in r²SCAN is typically 20 to 30% too narrow, by our tests."], "structure": {"cell": {"a": 12.329, "b": 8.303, "c": 7.668, "beta": 96.14}, "sites": [["Zn", "2a", 0, 0, 0], ["Zn", "4e", 0.1248, 0.1004, 0.3822], ["Ga", "4e", 0.3293, 0.5054, 0.1401], ["Se", "4e", 0.1057, 0.6805, 0.1839], ["Se", "4e", 0.2827, 0.0974, 0.0531], ["Se", "4e", 0.4549, 0.6969, 0.8647], ["O", "4e", 0.0017, 0.7404, 0.5423], ["O", "4e", 0.0242, 0.5262, 0.2392], ["O", "4e", 0.1668, 0.0399, 0.1401], ["O", "4e", 0.1805, 0.5886, 0.034], ["O", "4e", 0.2501, 0.0227, 0.8492], ["O", "4e", 0.2544, 0.1998, 0.517], ["O", "4e", 0.3661, 0.7306, 0.1974], ["O", "4e", 0.3846, 0.5288, 0.9151], ["O", "4e", 0.4517, 0.1079, 0.7563]], "relaxed_in": "r²SCAN", "starting_structure": "a guess, made by putting other elements into another crystal's structure, and relaxing or resizing it with learned potentials"}, "values": {"mean_charges_e": {"Zn": 1.41, "Ga": 2.06, "Se": 2.11, "O": -1.17}, "mean_basin_volumes_Å3": {"Zn": 10.1, "Ga": 7.1, "Se": 15.2, "O": 14.1}}, "ground_state": {"method": "r²SCAN", "program": "our DFT code", "energy_above_hull_meV_per_atom": 0, "magnetic_order": "none"}, "run_times": {"this_property": ["Our DFT code, r²SCAN single point with Bader charges (58 atoms, 60 k-points): 92 s on 16 vCPUs (Intel Xeon)."]}}